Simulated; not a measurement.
{"series": "Mg in place of Ir at the dislocations of Ir", "what_changes": "the dislocation", "about": "These values are gathered from the members' own records, and the series may have further members that aren't given here. A pair of members is compared in the methods that have both. The methods disagree on it if two put it in opposite orders, each by more than any stated margin, and it's otherwise too close to tell if one is within that margin. Signs are counted likewise. A percentage is null where the mean size is within the margin. Agreement between methods doesn't show that they're right.", "quantities": [{"quantity": "the binding energy at the best place found, in eV (positive for attraction)", "methods_and_checks": ["Plane-wave PAW DFT, on periodic arrays of dislocations 1 to 4 nm apart. PBEsol relaxed the structures, or RPBE those of Fe, Co and Ni, and the other methods are single points. This kind of calculation narrowly missed its check against measurements. r²SCAN gave 9 of 13 bindings within a factor of 1.5 (median error 18%), while H in Al, N in Fe, O in Ta and Ag in Al were 36 to 70% too weak. Differences between like cases had 13 of 16 signs right, but a median error of 53%, where 50% was allowed. That covers only the hosts Al, Fe, Ni, Cu, Ag, Ta and W."], "members": [{"member": "1/2⟨110⟩ 60° dislocation", "r²SCAN": 0.7}, {"member": "1/2⟨110⟩ edge dislocation"}]}]}